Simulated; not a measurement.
{"formula": "HgAtF", "space_group": "P-1", "property": "effective masses", "method": {"name": "r²SCAN+rVV10 without spin–orbit coupling or phonons, as the bare bands' conductivity masses, averaged over each edge's carriers at 300 K", "program": "The DFT code and BoltzTraP2 26.3.1"}, "notes": ["The layers lie in the ab plane.", "A carrier's mass is the harmonic mean over directions.", "The distance to the next band is the least at one k-point, among the states within 0.1 eV of the edge.", "Spin–orbit coupling on its heavy atoms can change the masses markedly.", "Coordinates of k are in the reciprocal axes of the conventional cell.", "The remaining notes are on the crystal's structure and ground state.", "Nearly all the compounds of At from which the hull is built are copies of like elements' compounds, so a missing competing phase is likelier than usual.", "Spin–orbit coupling, left out unless a result names it, is strong in At. In our r²SCAN tests it raised four astatides' formation energies by 0.2 eV per At atom, lowered KAtF₄'s by as much, and narrowed the astatides' gaps by up to 0.9 eV.", "The ground state's two gaps alone don't show whether spin–orbit coupling has inverted the bands.", "With spin–orbit coupling a gap in r²SCAN+rVV10 is usually too narrow, unless the bands are inverted, so it needn't be nearer the real one than the gap without."], "caution": "Some of these results are doubtful; see the notes after them.", "values": {"electron_mass_mₑ": 0.2, "electron_masses_by_direction_mₑ": {"at 18° from the normal to the bc plane": 0.12, "at 5° from b": 0.29, "at 19° from c": 0.32}, "electron_mass_within_layers_mₑ": 0.19, "electron_density_of_states_mass_mₑ": 0.21, "effective_density_of_conduction_states_at_300_K_per_cm3": 2.5e+18, "conduction_bottom_at": "Γ", "distance_to_the_next_conduction_band_eV": 2.21, "hole_mass_mₑ": 1.0, "hole_masses_by_direction_mₑ": {"along b": 0.36, "at 23° from [10−1]": 8.5, "at 18° from [101]": 16}, "hole_mass_within_layers_mₑ": 0.7, "hole_density_of_states_mass_mₑ": 4.4, "effective_density_of_valence_states_at_300_K_per_cm3": 2.3e+20, "valence_top_at": "near k = (0.23, 0, −0.32)", "distance_to_the_next_valence_band_eV": 0.11}, "structure": {"cell": {"a": 4.374, "b": 4.321, "c": 9.349, "alpha": 89.63, "beta": 81.46, "gamma": 89.75}, "sites": [["Hg", "2i", 0.2168, 0.2513, 0.357], ["At", "2i", 0.2652, 0.7525, 0.8477], ["F", "2i", 0.2033, 0.749, 0.4742]], "relaxed_in": "r²SCAN+rVV10", "starting_structure": "a guess, made by putting other elements into another crystal's structure, with its cell estimated from like compounds, by learned potentials and a fit to DFT's volumes"}, "ground_state": {"method": "r²SCAN+rVV10", "program": "dft", "energy_above_hull_meV_per_atom": 21, "magnetic_order": "none"}, "notes_on_the_results": {"notes": ["Spin–orbit coupling may invert these bands, which would make these masses false.", "The remaining notes are on the crystal's structure and ground state.", "The crystal's structure is within 0.1 Å of space group P2_1/m.", "At its size, the gap in r²SCAN+rVV10 is typically 20 to 40% too narrow, by our tests, and can be under half the real one."], "on_the_method": {"known_error": "Spin–orbit coupling takes much of this crystal's gap, so these masses can be far off, which our tests don't cover."}}, "run_times": {"this_property": ["r²SCAN+rVV10 single point with band energies, 5 runs (6 atoms, 140 k-points): from 14 s (bands at 162 k-points) to 23 s (bands at 264 k-points) on 16 vCPUs (Intel Xeon), summing to 91 s.", "r²SCAN+rVV10 single point with band energies (6 atoms, 140 k-points, bands at 1 k-point): 32 s on 4 vCPUs (Intel Xeon).", "BoltzTraP2, band interpolation and Boltzmann transport (6 atoms, 3 bands, 699 irreducible k-points): 10 s on 4 vCPUs (Intel Xeon).", "Together these used 27 vCPU-minutes."]}}